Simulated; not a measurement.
{"material": "P-4m2 InGaP₂(001) [zincblende (100)] on Pnnm Bi₂O₂S(110)", "family": "junctions of semiconductors and insulators", "design": {"substrate": "Bi2O2S", "film": "InGaP2", "fit": 1}, "method": "One abrupt interface between two stoichiometric slabs in vacuum, at 0 K, with the film strained to the substrate. Indices are on the axes of each space group's standard setting. Each crystal was relaxed beforehand in r²SCAN+rVV10 in VASP. The learned potential PET-MAD ranked its faces and endings, and with D3 chose the arrangement, and but for magnetic metals and some other magnets set the film's thinning and inner displacements and each slab's far face, which DFT holds as they are. r²SCAN+rVV10 in our DFT code (PAW, 480 eV, dipole correction) relaxed up to 6 Å on each side of the interface, and the same atoms of each slab alone, for up to three pairs of endings. The values are those of the pair with the highest work of separation less the cost of its two cuts, which is the potential's less what the bare slabs gain in DFT. Band edges are those of the unstrained bulk crystals in HSE06, plus any spin–orbit shift, lined up by the atoms' potentials in each slab's middle, and followed to the interface along any field there. The spin–orbit shifts of Bi₂O₂S are HSE06's own, on that build. They're how far the whole zone's edges move, against the mean potential, when the coupling is turned on. The spin–orbit shifts of InGaP₂ are from r²SCAN in VASP.", "check_against_measurements": {"summary": "The valence offsets were compared with published measurements on 103 pairs, whatever face was measured, and the conduction offsets on 40, many of them derived from measured gaps. They were 0.91 and 0.93 eV off (root mean square). Half of the valence offsets were within 0.38 eV, but 19 missed by over 1 eV, and the worst by 3.9 eV. Sorted afterwards, those with a face that is said to be made neutral by a partly filled plane, or with a warning of a field, did no better than predicting no change, and those with a gap of over 6 eV were about 1.2 eV off. The work and the dipole are unchecked. About a fifth of the library was added after this comparison: most of its magnets, ordered alloys and semimetals, every crystal of over 24 atoms, and those with Pr, Nd or a noble gas.", "properties": {"valence offset": {"bar": "missed, with a mean error in a change of 0.92 eV, against a bar of 0.35 and 1.76 for predicting no change", "least_change_taken_as_resolved": "0.95 eV"}, "conduction offset": {"bar": "missed, with a mean error in a change of 0.70 eV, against a bar of 0.35 and 1.42 for predicting no change", "least_change_taken_as_resolved": "0.95 eV"}}}, "warnings": ["Under this face, InGaP₂'s ordered cell has planes with unlike shares of In and Ga, where a random alloy's are alike. So its bare levels and the values belong to this ordering and ending, and needn't be the alloy's.", "InGaP₂ is a small ordered cell, which stands for a crystal whose mixed atoms are usually disordered. Its gap and band edges may differ from a random one's by a few tenths of an eV.", "Nothing tests how far the two crystals would react in time, or whether this interface could be grown. Other faces, endings or oxygen contents can give very different values."], "caution": "Some of these results are doubtful; see the notes after them.", "substrate": {"formula": "Bi2O2S", "space_group": "Pnnm", "lattice_lengths_A": [3.871, 11.922, 3.836], "face": "(110)", "cells_in_the_ending": 1, "outer_planes_before_relaxing": "Bi, BiO at 0.5 Å, O at 0.9 Å, S₂ at 1.6 Å", "on_the_relaxed_bare_face": "each element's outermost atom lies at a depth of 0.0 Å for Bi, 0.1 Å for O and 1.2 Å for S", "hse06_gap_eV": 1.23, "r2scan_rvv10_gap_without_spin_orbit_coupling_eV": 1.17, "spin_orbit_coupling_included": true, "bare_ionisation_energy_eV": 5.1, "bare_electron_affinity_eV": 3.88}, "film": {"formula": "InGaP2", "space_group": "P-4m2", "lattice_lengths_A": [3.985, 3.985, 5.709], "face": "(001)", "cells_in_the_ending": 2, "outer_planes_before_relaxing": "Ga, P₂ at 1.3 Å, In₂ at 2.9 Å", "on_the_relaxed_bare_face": "each element's outermost atom lies at a depth of 0.0 Å for Ga, 0.0 Å for P and 1.7 Å for In", "note": "The lattice lengths are the unstrained crystal's, and the bare levels the strained film's.", "hse06_gap_eV": 1.78, "r2scan_rvv10_gap_without_spin_orbit_coupling_eV": 1.39, "spin_orbit_coupling_included": true, "bare_ionisation_energy_eV": 5.4, "bare_electron_affinity_eV": 3.62}, "fit": "6 cells of InGaP₂(001) on 2 of Bi₂O₂S(110), with [100] along [001], in 96.2 Å² and 216 atoms; the film is strained by +4.9% and −3.7% in the plane and −0.5% along its normal", "values": {"valence_offset_eV": 0.77, "conduction_offset_eV": 1.32, "work_of_separation_J_per_m2": 0.62, "shortest_distance_across_A": 1.88, "interface_dipole_eV": 1.06, "alignment": "staggered (type II), with the lower conduction edge in Bi₂O₂S and the higher valence edge in InGaP₂"}, "standard_errors": {}, "definitions": {"valence_offset_eV": "The film's valence edge less the substrate's.", "conduction_offset_eV": "The film's conduction edge less the substrate's.", "work_of_separation_J_per_m2": "The energy to part the interface into two relaxed slabs, with the film still strained.", "shortest_distance_across_A": "The shortest distance between an atom of the substrate and one of the film.", "interface_dipole_eV": "How far joining raises the film's levels against the substrate's, from where a common vacuum level puts them."}, "search": ["the learned potential PET-MAD, with D3's dispersion, relaxed 32 placings of 2 pairs of endings, and has a work of separation of 0.65 J/m² for this one", "Bi₂O₂S ends, before relaxing and in one cell of its face, in Bi, BiO at 0.5 Å, O at 0.9 Å, S₂ at 1.6 Å", "InGaP₂(001) is made neutral by a partly filled outer plane, and ends, before relaxing and in 2 cells of its face, in Ga, P₂ at 1.3 Å, In₂ at 2.9 Å", "InGaP₂'s indices are on its ordered cell's axes, and its (001) is the (100) face of its parent zincblende"], "other_endings": ["in the same DFT with InGaP₂ ending in In, P₂ at 1.5 Å, Ga₂ at 2.9 Å, which ranks 0.14 J/m² behind: valence offset +0.78 eV, conduction offset +1.33 eV, dipole +0.73 eV and work of separation 0.60 J/m², with a bare ionisation energy of 5.06 eV for InGaP₂ and In–O nearest across (its joined cell's furthest atom, of In, moved 1.65 Å; less sure, for a field in a slab and a rearranged joined cell)"], "bonding": "shortest distance across 1.88 Å (Ga–O, the film's atom first); contacts within 1.17 times their covalent radii and 0.7 Å of both atoms' shortest: Ga–O 1.0 per nm² at 1.88 Å, Ga–S 1.0 per nm² at 2.34 Å, Ga–Bi 1.0 per nm² at 3.16 Å", "structure": {"cell_A": [[-7.671, 0.0, 0.0], [-3.836, -12.534, 0.0], [0.0, 0.0, 57.6]], "symbols": "Bi O Bi O S S O Bi O Bi Bi O Bi O S S O Bi O Bi Bi O Bi O S S O Bi O Bi Bi O Bi O S S O Bi O Bi Bi O Bi O S S O Bi O Bi Bi O Bi O S S O Bi O Bi Bi O Bi O S S O Bi O Bi Bi O Bi O S S O Bi O Bi Bi O Bi O S S O Bi O Bi Bi O Bi O S S O Bi O Bi Bi O Bi O S S O Bi O Bi Bi O Bi O S S O Bi O Bi Ga P P In In P P Ga Ga P P In In P P Ga Ga P P In In P P Ga Ga P P In In P P Ga Ga P P In In P P Ga Ga P P In In P P Ga Ga P P In In P P Ga Ga P P In In P P Ga Ga P P In In P P Ga Ga P P In In P P Ga Ga P P In In P P Ga Ga P P In In P P Ga", "substrate_atoms": 120, "positions_from_the_learned_potential_A": [[-7.82, -11.13, 6.87], [-5.76, -9.78, 6.95], [-5.78, -4.81, 7.16], [-7.68, -3.58, 7.36], [-7.66, -6.67, 8.21], [-5.69, -0.31, 8.09], [-7.68, -10.17, 8.8], [-5.78, -8.89, 8.91], [-5.76, -3.96, 9.15], [-7.69, -2.79, 9.43], [-7.69, -11.9, 10.36], [-5.75, -10.6, 10.69], [-5.76, -5.72, 10.82], [-7.67, -4.41, 11.03], [-7.67, -7.75, 11.79], [-5.75, -1.49, 11.79], [-7.67, -11.13, 12.49], [-5.75, -9.88, 12.8], [-5.75, -5.0, 12.92], [-7.67, -3.81, 13.4], [-7.67, -0.36, 13.86], [-5.75, -11.7, 14.34], [-5.75, -6.82, 14.45], [-7.67, -5.58, 14.76], [-7.67, -8.95, 15.47], [-5.75, -2.68, 15.47], [-7.67, -12.32, 16.17], [-5.75, -11.07, 16.48], [-5.75, -6.19, 16.6], [-7.67, -5.0, 17.08], [-7.67, -1.56, 17.54], [-5.75, -0.37, 18.02], [-5.75, -8.02, 18.14], [-7.67, -6.77, 18.45], [-7.67, -10.14, 19.15], [-5.75, -3.88, 19.15], [-7.67, -0.98, 19.85], [-5.75, -12.27, 20.16], [-5.75, -7.39, 20.28], [-7.67, -6.2, 20.76], [-7.67, -2.75, 21.22], [-5.75, -1.56, 21.7], [-5.75, -9.21, 21.82], [-7.67, -7.97, 22.13], [-7.68, -11.32, 22.74], [-5.77, -5.16, 22.87], [-7.68, -2.15, 23.58], [-5.75, -0.87, 23.83], [-5.77, -8.51, 23.97], [-7.72, -7.27, 24.26], [-7.67, -3.74, 25.18], [-5.76, -2.61, 25.45], [-5.72, -10.19, 25.62], [-7.72, -8.97, 25.86], [-7.69, -12.42, 26.35], [-5.85, -5.94, 27.23], [-7.71, -2.95, 27.24], [-5.77, -1.76, 27.56], [-5.7, -9.29, 27.57], [-7.45, -8.06, 27.87], [-3.98, -11.13, 6.87], [-9.59, -9.78, 6.95], [-1.95, -4.81, 7.16], [-3.84, -3.58, 7.36], [-3.82, -6.67, 8.21], [-1.86, -0.31, 8.09], [-3.84, -10.17, 8.8], [-9.61, -8.89, 8.91], [-1.92, -3.96, 9.15], [-3.85, -2.79, 9.43], [-3.86, -11.9, 10.36], [-9.59, -10.6, 10.69], [-1.92, -5.72, 10.82], [-3.84, -4.41, 11.03], [-3.84, -7.75, 11.79], [-1.92, -1.49, 11.79], [-3.84, -11.13, 12.49], [-9.59, -9.88, 12.8], [-1.92, -5.0, 12.92], [-3.84, -3.81, 13.4], [-3.84, -0.36, 13.86], [-9.59, -11.7, 14.34], [-9.59, -6.82, 14.45], [-3.84, -5.58, 14.76], [-3.84, -8.95, 15.47], [-1.92, -2.68, 15.47], [-3.84, -12.32, 16.17], [-9.59, -11.07, 16.48], [-1.92, -6.19, 16.6], [-3.84, -5.0, 17.08], [-3.84, -1.56, 17.54], [-1.92, -0.37, 18.02], [-9.59, -8.02, 18.14], [-3.84, -6.77, 18.45], [-3.84, -10.14, 19.15], [-1.92, -3.88, 19.15], [-3.84, -0.98, 19.85], [-9.59, -12.27, 20.16], [-9.59, -7.39, 20.28], [-3.84, -6.2, 20.76], [-3.84, -2.75, 21.22], [-1.92, -1.56, 21.7], [-9.59, -9.21, 21.82], [-3.84, -7.97, 22.13], [-3.84, -11.31, 22.75], [-1.94, -5.24, 22.88], [-3.84, -2.15, 23.58], [-1.92, -0.82, 23.8], [-9.57, -8.49, 23.9], [-3.71, -7.21, 24.25], [-3.84, -3.74, 25.19], [-1.93, -2.6, 25.41], [-9.58, -10.36, 25.72], [-3.76, -8.95, 25.8], [-3.81, -12.42, 26.34], [-1.98, -6.31, 26.52], [-3.82, -2.96, 27.25], [-1.93, -1.75, 27.43], [-9.7, -9.64, 27.83], [-3.69, -7.93, 27.78], [-2.0, -5.64, 50.73], [-8.02, -9.82, 50.59], [-7.5, -5.64, 50.6], [-3.93, -7.73, 49.04], [-7.76, -7.73, 49.04], [-9.68, -7.73, 47.41], [-5.85, -7.74, 47.41], [-2.01, -5.65, 46.19], [-5.84, -5.65, 46.19], [-7.76, -9.82, 44.83], [-7.76, -5.65, 44.83], [-3.93, -7.73, 43.36], [-7.76, -7.73, 43.36], [-9.68, -7.73, 41.75], [-5.85, -7.73, 41.75], [-2.01, -5.65, 40.51], [-5.84, -5.65, 40.51], [-7.76, -9.82, 39.15], [-7.76, -5.65, 39.15], [-3.93, -7.73, 37.68], [-7.76, -7.73, 37.68], [-9.68, -7.73, 36.07], [-5.85, -7.73, 36.07], [-2.01, -5.65, 34.83], [-5.84, -5.65, 34.83], [-7.76, -9.81, 33.48], [-7.77, -5.64, 33.47], [-3.91, -7.75, 32.02], [-7.76, -7.72, 32.02], [-9.67, -7.87, 30.38], [-5.84, -7.62, 30.38], [-5.83, -5.5, 29.51], [-5.84, -9.82, 50.73], [-8.02, -1.46, 50.59], [-3.67, -9.82, 50.6], [-7.76, -11.91, 49.04], [-3.93, -11.91, 49.04], [-5.85, -11.91, 47.41], [-9.68, -11.91, 47.41], [-5.84, -9.82, 46.19], [-9.68, -9.82, 46.19], [-7.76, -1.47, 44.83], [-3.93, -9.82, 44.83], [-7.76, -11.91, 43.36], [-3.93, -11.91, 43.36], [-5.85, -11.91, 41.75], [-9.68, -11.91, 41.75], [-5.84, -9.82, 40.51], [-9.68, -9.82, 40.51], [-7.76, -1.47, 39.15], [-3.93, -9.82, 39.15], [-7.76, -11.91, 37.68], [-3.93, -11.91, 37.68], [-5.85, -11.91, 36.07], [-9.68, -11.91, 36.07], [-5.84, -9.82, 34.83], [-9.68, -9.82, 34.83], [-7.76, -1.47, 33.47], [-3.93, -9.83, 33.48], [-7.8, -11.89, 32.02], [-3.88, -11.89, 32.01], [-5.84, -11.77, 30.35], [-9.66, -12.2, 30.34], [-9.66, -10.06, 29.66], [-5.84, -1.46, 50.73], [-4.18, -5.64, 50.59], [-3.67, -1.46, 50.6], [-7.76, -3.55, 49.04], [-3.93, -3.55, 49.04], [-5.85, -3.55, 47.41], [-2.01, -3.56, 47.41], [-5.84, -1.47, 46.19], [-2.01, -1.47, 46.19], [-3.93, -5.65, 44.83], [-3.93, -1.47, 44.83], [-7.76, -3.56, 43.36], [-3.93, -3.56, 43.36], [-5.85, -3.56, 41.75], [-2.01, -3.56, 41.75], [-5.84, -1.47, 40.51], [-2.01, -1.47, 40.51], [-3.93, -5.65, 39.15], [-3.93, -1.47, 39.15], [-7.76, -3.56, 37.68], [-3.93, -3.56, 37.68], [-5.85, -3.56, 36.07], [-2.01, -3.56, 36.07], [-5.84, -1.47, 34.83], [-2.01, -1.47, 34.83], [-3.92, -5.65, 33.47], [-3.93, -1.48, 33.47], [-7.71, -3.57, 31.98], [-3.96, -3.58, 31.98], [-5.83, -3.37, 30.27], [-2.0, -3.6, 30.32], [-2.01, -1.41, 30.56]], "relaxed_positions_A": [[-7.82, -11.13, 6.87], [-5.76, -9.78, 6.95], [-5.78, -4.81, 7.16], [-7.68, -3.58, 7.36], [-7.66, -6.67, 8.21], [-5.69, -0.31, 8.09], [-7.68, -10.17, 8.8], [-5.78, -8.89, 8.91], [-5.76, -3.96, 9.15], [-7.69, -2.79, 9.43], [-7.69, -11.9, 10.36], [-5.75, -10.6, 10.69], [-5.76, -5.72, 10.82], [-7.67, -4.41, 11.03], [-7.67, -7.75, 11.79], [-5.75, -1.49, 11.79], [-7.67, -11.13, 12.49], [-5.75, -9.88, 12.8], [-5.75, -5.0, 12.92], [-7.67, -3.81, 13.4], [-7.67, -0.36, 13.86], [-5.75, -11.7, 14.34], [-5.75, -6.82, 14.45], [-7.67, -5.58, 14.76], [-7.67, -8.95, 15.47], [-5.75, -2.68, 15.47], [-7.67, -12.32, 16.17], [-5.75, -11.07, 16.48], [-5.75, -6.19, 16.6], [-7.67, -5.0, 17.08], [-7.67, -1.56, 17.54], [-5.75, -0.37, 18.02], [-5.75, -8.02, 18.14], [-7.67, -6.77, 18.45], [-7.67, -10.14, 19.15], [-5.75, -3.88, 19.15], [-7.67, -0.98, 19.85], [-5.75, -12.27, 20.16], [-5.75, -7.39, 20.28], [-7.67, -6.2, 20.76], [-7.67, -2.75, 21.22], [-5.75, -1.56, 21.7], [-5.75, -9.21, 21.82], [-7.67, -7.97, 22.13], [-7.68, -11.32, 22.74], [-5.77, -5.17, 22.86], [-7.68, -2.15, 23.59], [-5.76, -0.87, 23.83], [-5.77, -8.51, 23.96], [-7.72, -7.26, 24.24], [-7.67, -3.73, 25.21], [-5.76, -2.61, 25.47], [-5.73, -10.18, 25.62], [-7.72, -8.97, 25.84], [-7.7, -12.41, 26.38], [-5.84, -5.94, 27.22], [-7.71, -2.96, 27.26], [-5.77, -1.75, 27.57], [-5.71, -9.28, 27.56], [-7.48, -8.05, 27.86], [-3.98, -11.13, 6.87], [-9.59, -9.78, 6.95], [-1.95, -4.81, 7.16], [-3.84, -3.58, 7.36], [-3.82, -6.67, 8.21], [-1.86, -0.31, 8.09], [-3.84, -10.17, 8.8], [-9.61, -8.89, 8.91], [-1.92, -3.96, 9.15], [-3.85, -2.79, 9.43], [-3.86, -11.9, 10.36], [-9.59, -10.6, 10.69], [-1.92, -5.72, 10.82], [-3.84, -4.41, 11.03], [-3.84, -7.75, 11.79], [-1.92, -1.49, 11.79], [-3.84, -11.13, 12.49], [-9.59, -9.88, 12.8], [-1.92, -5.0, 12.92], [-3.84, -3.81, 13.4], [-3.84, -0.36, 13.86], [-9.59, -11.7, 14.34], [-9.59, -6.82, 14.45], [-3.84, -5.58, 14.76], [-3.84, -8.95, 15.47], [-1.92, -2.68, 15.47], [-3.84, -12.32, 16.17], [-9.59, -11.07, 16.48], [-1.92, -6.19, 16.6], [-3.84, -5.0, 17.08], [-3.84, -1.56, 17.54], [-1.92, -0.37, 18.02], [-9.59, -8.02, 18.14], [-3.84, -6.77, 18.45], [-3.84, -10.14, 19.15], [-1.92, -3.88, 19.15], [-3.84, -0.98, 19.85], [-9.59, -12.27, 20.16], [-9.59, -7.39, 20.28], [-3.84, -6.2, 20.76], [-3.84, -2.75, 21.22], [-1.92, -1.56, 21.7], [-9.59, -9.21, 21.82], [-3.84, -7.97, 22.13], [-3.84, -11.32, 22.75], [-1.93, -5.25, 22.89], [-3.84, -2.15, 23.59], [-1.92, -0.82, 23.79], [-9.58, -8.48, 23.89], [-3.73, -7.21, 24.24], [-3.85, -3.73, 25.21], [-1.93, -2.6, 25.43], [-9.58, -10.33, 25.71], [-3.76, -8.95, 25.8], [-3.82, -12.42, 26.36], [-1.96, -6.32, 26.55], [-3.83, -2.96, 27.26], [-1.93, -1.74, 27.44], [-9.7, -9.65, 27.83], [-3.7, -7.95, 27.79], [-2.0, -5.65, 50.75], [-8.01, -9.83, 50.62], [-7.5, -5.65, 50.62], [-3.92, -7.74, 49.07], [-7.76, -7.74, 49.06], [-9.68, -7.74, 47.43], [-5.84, -7.74, 47.44], [-2.0, -5.65, 46.21], [-5.84, -5.65, 46.21], [-7.76, -9.83, 44.85], [-7.76, -5.65, 44.85], [-3.92, -7.74, 43.38], [-7.76, -7.74, 43.38], [-9.68, -7.74, 41.77], [-5.84, -7.74, 41.77], [-2.0, -5.65, 40.53], [-5.84, -5.65, 40.53], [-7.76, -9.83, 39.17], [-7.76, -5.65, 39.17], [-3.92, -7.74, 37.7], [-7.76, -7.74, 37.7], [-9.68, -7.74, 36.09], [-5.84, -7.74, 36.09], [-2.0, -5.65, 34.85], [-5.84, -5.65, 34.85], [-7.75, -9.82, 33.49], [-7.76, -5.64, 33.49], [-3.9, -7.75, 32.03], [-7.75, -7.72, 32.03], [-9.67, -7.86, 30.37], [-5.84, -7.64, 30.37], [-5.83, -5.5, 29.51], [-5.83, -9.83, 50.75], [-8.01, -1.47, 50.62], [-3.66, -9.83, 50.62], [-7.76, -11.92, 49.07], [-3.92, -11.92, 49.06], [-5.84, -11.92, 47.43], [-9.68, -11.92, 47.44], [-5.84, -9.83, 46.21], [-9.67, -9.83, 46.21], [-7.76, -1.47, 44.85], [-3.92, -9.83, 44.85], [-7.76, -11.92, 43.38], [-3.92, -11.92, 43.38], [-5.84, -11.92, 41.77], [-9.68, -11.92, 41.77], [-5.84, -9.83, 40.53], [-9.67, -9.83, 40.53], [-7.76, -1.47, 39.17], [-3.92, -9.83, 39.17], [-7.76, -11.92, 37.7], [-3.92, -11.92, 37.7], [-5.84, -11.92, 36.09], [-9.68, -11.92, 36.09], [-5.84, -9.83, 34.85], [-9.67, -9.83, 34.85], [-7.75, -1.48, 33.48], [-3.93, -9.83, 33.49], [-7.8, -11.9, 32.02], [-3.87, -11.9, 32.01], [-5.84, -11.79, 30.35], [-9.66, -12.21, 30.32], [-9.66, -10.07, 29.66], [-5.83, -1.47, 50.75], [-4.17, -5.65, 50.62], [-3.66, -1.47, 50.62], [-7.76, -3.56, 49.07], [-3.92, -3.56, 49.06], [-5.84, -3.56, 47.43], [-2.01, -3.57, 47.44], [-5.84, -1.47, 46.21], [-2.0, -1.47, 46.21], [-3.92, -5.65, 44.85], [-3.92, -1.47, 44.85], [-7.76, -3.56, 43.38], [-3.92, -3.56, 43.38], [-5.84, -3.56, 41.77], [-2.01, -3.56, 41.77], [-5.84, -1.47, 40.53], [-2.0, -1.47, 40.53], [-3.92, -5.65, 39.17], [-3.92, -1.47, 39.17], [-7.76, -3.56, 37.7], [-3.92, -3.56, 37.7], [-5.84, -3.56, 36.09], [-2.01, -3.56, 36.09], [-5.84, -1.47, 34.85], [-2.0, -1.47, 34.85], [-3.92, -5.66, 33.48], [-3.93, -1.48, 33.48], [-7.7, -3.58, 31.99], [-3.96, -3.59, 31.99], [-5.83, -3.37, 30.27], [-2.0, -3.63, 30.34], [-2.01, -1.44, 30.58]], "largest_force_eV_per_A": 0.018}, "notes_on_the_results": {"warnings": ["InGaP₂'s bare levels, and so the dipole, are those of its partly filled plane, and may be far from a real surface's. So may the line-up, where the crystals hardly bond.", "The joined cell has rearranged, moving an atom of Ga in InGaP₂ by 1.4 Å, and another search could end elsewhere.", "The comparison with measurements had no search of the whole zone, and took every spin–orbit shift from r²SCAN, so it doesn't test how the edges of Bi₂O₂S are found here."]}, "run_times": ["structure search with the learned potential PET-MAD and D3 (216 atoms): 502 s on 16 vCPUs (AMD EPYC).", "r²SCAN+rVV10 potentials and edges of a bulk crystal in our DFT code, 2 runs (4 to 10 atoms): 5 s each on 16 vCPUs (AMD EPYC).", "HSE06 band edges of a bulk crystal in our DFT code, 2 runs (4 to 10 atoms): 8 to 12 s each on 16 vCPUs (AMD EPYC).", "r²SCAN+rVV10 relaxation of a slab in our DFT code, 5 runs (96 to 216 atoms): 54 to 384 s each on 16 vCPUs (AMD EPYC, Intel Xeon).", "r²SCAN+rVV10 single point of a slab in our DFT code, 2 runs (216 atoms): 224 to 277 s each on 60 vCPUs (Intel Xeon).", "r²SCAN+rVV10 single point of a slab in our DFT code, 3 runs (96 to 120 atoms): 95 to 114 s each on 16 vCPUs (Intel Xeon).", "HSE06 band edges of Bi₂O₂S, at listed points and over the zone, in our DFT code (10 atoms): 16 s on 16 vCPUs (AMD EPYC).", "HSE06 band edges of Bi₂O₂S over the zone, without and with spin–orbit coupling, each started from r²SCAN, in our DFT code (10 atoms): 203 s on 16 vCPUs (Intel Xeon).", "HSE06 band edges of InGaP₂, at listed points and over the zone, in our DFT code (4 atoms): 10 s on 16 vCPUs (Intel Xeon)."]}